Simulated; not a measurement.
{"material": "Pm-3m RuAl(100) on I-42d ZnSiAs₂(100)", "family": "metals on semiconductors and insulators", "design": {"substrate": "ZnSiAs2", "film": "RuAl", "fit": 1}, "method": "One abrupt interface between two stoichiometric slabs in vacuum, at 0 K, with the film strained to the substrate. Indices are on the axes of each space group's standard setting. Each crystal was relaxed beforehand in r²SCAN+rVV10 in VASP. The learned potential PET-MAD ranked its faces and endings, and with D3 chose the arrangement, and but for magnetic metals and some other magnets set the film's thinning and inner displacements and each slab's far face, which DFT holds as they are. r²SCAN+rVV10 in our DFT code (PAW, 480 eV, dipole correction) relaxed up to 6 Å on each side of the interface, and the same atoms of each slab alone, for up to three pairs of endings. The values are those of the pair with the highest work of separation less the cost of its two cuts, which is the potential's less what the bare slabs gain in DFT. Band edges are those of the unstrained bulk crystals in HSE06, plus any spin–orbit shift from r²SCAN in VASP, lined up by the atoms' potentials in each slab's middle, and followed to the interface along any field there.", "check_against_measurements": {"summary": "The barriers were compared with published measurements on 249 pairs, whatever face was measured and with a pair's two barriers related by its measured gap, and were 0.45 eV off for electrons and 0.53 for holes (root mean square), with the largest misses on wide gaps. Their differences between two substrates under one metal beat predicting none, though for electrons only narrowly without the gaps of over 5 eV, but those between two metals on one substrate didn't: they were 0.44 eV off against 0.38, though 70% of those measured at 0.2 eV or more had the right sign. The works were compared with those of 62 pairs, mostly from liquid drops on ceramics or glass and then raised by 28% (the median by which the solid metals' calculated surface energies exceed their liquids' measured surface tensions), and were 0.76 J/m² too high on average, most of all on nitrides, SiC and diamond, and their differences were worse than predicting none (1.04 against 0.54 J/m²). The dipole is unchecked. Where two metals' barriers were calculated to differ by 0.65 eV or more, the measured difference was typically a third of that, so a ranking of metals is the calculation's, and may not hold in real contacts. The 25 electron barriers that were calculated at 0.6 eV or less, with 1.5 eV or more for holes, were 0.5 eV too low on average. About a fifth of the library was added after this comparison: most of its magnets, ordered alloys and semimetals, every crystal of over 24 atoms, and those with Pr, Nd or a noble gas. Eleven electron barriers with those metals, seven of them Cr's, were then 0.77 eV off, or 0.43 without Cr on BN, which was 2.2 eV too low. Three more were stopped unfinished.", "properties": {"electron barrier": {"bar": "missed, with an error in a change of substrate of 0.63 eV, against a bar of 0.40 and 1.31 for predicting no change", "least_change_taken_as_resolved": "0.65 eV"}, "hole barrier": {"bar": "missed, with an error in a change of substrate of 0.80 eV, against a bar of 0.40 and 1.71 for predicting no change", "least_change_taken_as_resolved": "0.8 eV"}}, "failed": {"a barrier's change between two metals on one substrate": "an error of 0.44 eV, against a bar of 0.40 and 0.38 for predicting no change", "work of separation": "an error in a change of 1.04 J/m², against a bar of 0.45 and 0.54 for predicting no change"}}, "warnings": ["Nothing tests how far the two crystals would react in time, or whether this interface could be grown. Other faces, endings or oxygen contents can give very different values."], "caution": "Some of these results are doubtful; see the notes after them.", "substrate": {"formula": "ZnSiAs2", "space_group": "I-42d", "lattice_lengths_A": [5.592, 5.592, 10.902], "face": "(100)", "cells_in_the_ending": 1, "outer_planes_before_relaxing": "As₂, Zn₂Si₂ at 1.4 Å, As₄ at 2.8 Å (the cut goes through a plane of As₄, and leaves it partly filled, with As₂)", "on_the_relaxed_bare_face": "each element's outermost atom lies at a depth of 0.0 Å for As, 1.5 Å for Si and 1.6 Å for Zn", "hse06_gap_eV": 1.69, "r2scan_rvv10_gap_without_spin_orbit_coupling_eV": 1.37, "spin_orbit_coupling_included": true, "bare_ionisation_energy_eV": 5.29, "bare_electron_affinity_eV": 3.59}, "film": {"formula": "RuAl", "space_group": "Pm-3m", "lattice_lengths_A": [2.979, 2.979, 2.979], "face": "(100)", "cells_in_the_ending": 1, "outer_planes_before_relaxing": "Ru, Al at 1.5 Å, Ru at 3.0 Å", "on_the_relaxed_bare_face": "each element's outermost atom lies at a depth of 0.0 Å for Ru and 1.3 Å for Al", "note": "The lattice lengths are the unstrained crystal's, and the bare levels the strained film's.", "bare_work_function_eV": 4.38}, "fit": "13 cells of RuAl(100) on 2 of ZnSiAs₂(100), with [02-3] along [001], in 121.9 Å² and 232 atoms; the film is strained by +4.1% and +1.5% in the plane and −2.2% along its normal", "values": {"electron_barrier_eV": 0.98, "hole_barrier_eV": 0.71, "work_of_separation_J_per_m2": 4.05, "shortest_distance_across_A": 2.28, "interface_dipole_eV": -0.19}, "standard_errors": {}, "definitions": {"electron_barrier_eV": "The substrate's conduction edge less the Fermi level.", "hole_barrier_eV": "The Fermi level less the substrate's valence edge.", "work_of_separation_J_per_m2": "The energy to part the interface into two relaxed slabs, with the film still strained.", "shortest_distance_across_A": "The shortest distance between an atom of the substrate and one of the film.", "interface_dipole_eV": "How far joining raises the film's levels against the substrate's, from where a common vacuum level puts them."}, "search": ["the learned potential PET-MAD, with D3's dispersion, relaxed 32 placings of 2 pairs of endings, and has a work of separation of 4.24 J/m² for this one", "ZnSiAs₂ ends, before relaxing and in one cell of its face, in As₂, Zn₂Si₂ at 1.4 Å, As₄ at 2.8 Å (the cut goes through a plane of As₄, and leaves it partly filled, with As₂)", "RuAl ends, before relaxing and in one cell of its face, in Ru, Al at 1.5 Å, Ru at 3.0 Å"], "other_endings": [], "bonding": "shortest distance across 2.28 Å (Ru–Si, the film's atom first); contacts within 1.17 times their covalent radii and 0.7 Å of both atoms' shortest: Ru–Si 9.0 per nm² at 2.28–2.47 Å, Ru–As 15.6 per nm² at 2.35–2.93 Å, Ru–Zn 13.1 per nm² at 2.51–2.70 Å, Al–Si 1.6 per nm² at 2.65–2.66 Å, Al–As 2.5 per nm² at 2.67–2.74 Å", "structure": {"cell_A": [[0.0, 10.902, 0.0], [-11.184, 0.0, 0.0], [0.0, 0.0, 46.08]], "symbols": "As As Zn Zn Si Si As As As As Zn Zn Si Si As As As As Zn Zn Si Si As As As As Zn Zn Si Si As As As As Zn Zn Si Si As As As As Zn Zn Si Si As As As As Zn Zn Si Si As As As As Zn Zn Si Si As As As As Zn Zn Si Si As As As As Zn Zn Si Si As As As As Zn Zn Si Si As As As As Zn Zn Si Si As As As As Zn Zn Si Si As As As As Zn Zn Si Si As As As As Zn Zn Si Si As As As As Zn Zn Si Si As As Al Ru Al Ru Al Ru Al Ru Al Ru Al Ru Al Ru Al Ru Al Ru Al Ru Al Ru Al Ru Al Ru Al Ru Al Ru Al Ru Al Ru Al Ru Al Ru Al Ru Al Ru Al Ru Al Ru Al Ru Al Ru Al Ru Al Ru Al Ru Al Ru Al Ru Al Ru Al Ru Al Ru Al Ru Al Ru Al Ru Al Ru Al Ru Al Ru Al Ru Al Ru Al Ru Al Ru Al Ru Al Ru Al Ru Al Ru Al Ru Al Ru Al Ru Al Ru Al Ru", "substrate_atoms": 128, "positions_from_the_learned_potential_A": [[-4.5, 0.59, 6.7], [-0.77, 9.71, 6.85], [-3.48, 6.35, 8.49], [-10.82, 2.21, 8.36], [-2.74, 10.7, 8.18], [-10.79, 8.13, 8.33], [-4.05, 9.56, 9.77], [-1.28, 6.88, 9.5], [-1.57, 1.4, 9.51], [-4.2, 4.14, 9.52], [-0.06, 0.07, 10.96], [-2.71, 8.11, 11.06], [-0.05, 5.44, 10.92], [-2.82, 2.78, 10.95], [-1.4, 4.09, 12.3], [-4.12, 1.36, 12.37], [-4.26, 6.81, 12.37], [-1.4, 9.54, 12.44], [-2.8, 5.45, 13.76], [-0.0, 2.73, 13.76], [-2.8, 10.9, 13.76], [-0.0, 8.18, 13.76], [-4.19, 9.54, 15.09], [-1.33, 6.81, 15.16], [-1.47, 1.36, 15.16], [-4.19, 4.09, 15.23], [-0.0, 10.9, 16.56], [-2.8, 8.18, 16.56], [-0.0, 5.45, 16.56], [-2.8, 2.73, 16.56], [-1.4, 4.09, 17.89], [-4.12, 1.36, 17.96], [-4.26, 6.81, 17.96], [-1.4, 9.54, 18.03], [-2.8, 5.45, 19.36], [-0.0, 2.73, 19.36], [-2.8, 10.9, 19.36], [-0.0, 8.18, 19.36], [-4.19, 9.54, 20.68], [-1.33, 6.81, 20.75], [-1.47, 1.36, 20.75], [-4.19, 4.09, 20.82], [-0.0, 10.9, 22.15], [-2.8, 8.18, 22.15], [-0.0, 5.45, 22.15], [-2.8, 2.73, 22.15], [-1.33, 4.06, 23.5], [-4.12, 1.32, 23.53], [-4.33, 6.91, 23.5], [-1.44, 9.59, 23.56], [-2.64, 5.7, 24.68], [-0.09, 2.59, 25.13], [-2.83, 10.89, 24.99], [-0.05, 8.19, 24.8], [-4.26, 9.64, 26.37], [-1.49, 7.13, 26.25], [-1.7, 1.17, 26.71], [-3.88, 4.11, 25.87], [-4.05, 0.75, 28.05], [-2.19, 8.96, 27.87], [-5.35, 5.35, 27.14], [-2.57, 3.3, 27.68], [-10.89, 3.3, 27.45], [-4.64, 7.24, 28.29], [-10.1, 0.59, 6.7], [-6.36, 9.71, 6.85], [-9.07, 6.35, 8.49], [-5.23, 2.21, 8.36], [-8.33, 10.7, 8.18], [-5.19, 8.13, 8.33], [-9.64, 9.56, 9.77], [-6.87, 6.88, 9.5], [-7.16, 1.4, 9.51], [-9.79, 4.14, 9.52], [-5.65, 0.07, 10.96], [-8.3, 8.11, 11.06], [-5.64, 5.44, 10.92], [-8.41, 2.78, 10.95], [-6.99, 4.09, 12.3], [-9.72, 1.36, 12.37], [-9.86, 6.81, 12.37], [-6.99, 9.54, 12.44], [-8.39, 5.45, 13.76], [-5.59, 2.73, 13.76], [-8.39, 10.9, 13.76], [-5.59, 8.18, 13.76], [-9.79, 9.54, 15.09], [-6.92, 6.81, 15.16], [-7.06, 1.36, 15.16], [-9.79, 4.09, 15.23], [-5.59, 10.9, 16.56], [-8.39, 8.18, 16.56], [-5.59, 5.45, 16.56], [-8.39, 2.73, 16.56], [-6.99, 4.09, 17.89], [-9.72, 1.36, 17.96], [-9.86, 6.81, 17.96], [-6.99, 9.54, 18.03], [-8.39, 5.45, 19.36], [-5.59, 2.73, 19.36], [-8.39, 10.9, 19.36], [-5.59, 8.18, 19.36], [-9.79, 9.54, 20.68], [-6.92, 6.81, 20.75], [-7.06, 1.36, 20.75], [-9.79, 4.09, 20.82], [-5.59, 10.9, 22.15], [-8.39, 8.18, 22.15], [-5.59, 5.45, 22.15], [-8.39, 2.73, 22.15], [-7.01, 4.08, 23.56], [-9.75, 1.38, 23.59], [-9.84, 6.76, 23.56], [-6.95, 9.5, 23.54], [-8.44, 5.43, 25.08], [-5.62, 2.61, 24.98], [-8.37, 10.81, 24.82], [-5.61, 8.23, 25.0], [-9.85, 9.52, 26.1], [-6.97, 6.91, 26.43], [-7.11, 1.1, 26.33], [-8.92, 4.69, 27.42], [-10.93, 10.73, 27.93], [-6.6, 10.02, 27.87], [-0.63, 6.38, 28.3], [-8.38, 1.48, 28.31], [-5.79, 3.23, 28.29], [-9.23, 8.23, 28.2], [-7.47, 5.66, 39.38], [-9.62, 6.08, 38.19], [-7.48, 5.66, 36.62], [-9.62, 6.08, 35.21], [-7.48, 5.68, 33.76], [-9.61, 6.06, 32.29], [-7.48, 5.71, 30.84], [-9.66, 6.08, 29.25], [-6.61, 9.85, 39.38], [-8.76, 10.27, 38.19], [-6.61, 9.85, 36.62], [-8.76, 10.27, 35.21], [-6.62, 9.84, 33.75], [-8.76, 10.27, 32.28], [-6.59, 9.79, 30.79], [-8.74, 10.28, 29.39], [-4.89, 7.34, 39.38], [-7.04, 7.75, 38.19], [-4.89, 7.34, 36.62], [-7.04, 7.76, 35.21], [-4.89, 7.36, 33.77], [-7.04, 7.76, 32.25], [-4.9, 7.39, 30.96], [-7.01, 7.73, 29.0], [-5.75, 3.14, 39.38], [-7.9, 3.56, 38.19], [-5.75, 3.14, 36.62], [-7.9, 3.56, 35.21], [-5.77, 3.13, 33.78], [-7.93, 3.59, 32.33], [-5.83, 3.15, 31.03], [-7.92, 3.58, 29.36], [-4.03, 0.63, 39.38], [-6.18, 1.04, 38.19], [-4.03, 0.63, 36.62], [-6.18, 1.05, 35.21], [-4.03, 0.61, 33.76], [-6.18, 1.02, 32.3], [-3.99, 0.59, 30.88], [-6.25, 1.1, 29.42], [-2.31, 9.01, 39.38], [-4.46, 9.43, 38.19], [-2.31, 9.01, 36.62], [-4.46, 9.43, 35.21], [-2.32, 9.02, 33.75], [-4.46, 9.44, 32.26], [-2.32, 9.07, 30.82], [-4.44, 9.44, 29.22], [-0.59, 6.5, 39.38], [-2.74, 6.91, 38.19], [-0.59, 6.5, 36.62], [-2.74, 6.92, 35.21], [-0.59, 6.49, 33.76], [-2.72, 6.93, 32.31], [-0.53, 6.44, 30.95], [-2.64, 6.89, 29.48], [-3.17, 4.82, 39.38], [-5.32, 5.24, 38.19], [-3.17, 4.82, 36.62], [-5.32, 5.24, 35.21], [-3.16, 4.83, 33.76], [-5.32, 5.26, 32.36], [-3.16, 4.82, 30.89], [-5.34, 5.27, 29.51], [-1.45, 2.31, 39.38], [-3.6, 2.72, 38.19], [-1.45, 2.3, 36.62], [-3.6, 2.72, 35.21], [-1.45, 2.29, 33.76], [-3.6, 2.72, 32.35], [-1.45, 2.26, 30.85], [-3.75, 2.73, 29.54], [-10.92, 10.69, 39.38], [-1.88, 0.21, 38.19], [-10.92, 10.69, 36.62], [-1.88, 0.21, 35.21], [-10.91, 10.68, 33.75], [-1.87, 0.2, 32.28], [-10.94, 10.71, 30.84], [-1.85, 0.23, 29.25], [-9.19, 8.18, 39.38], [-0.16, 8.59, 38.19], [-9.2, 8.17, 36.62], [-0.16, 8.59, 35.21], [-9.2, 8.18, 33.76], [-0.17, 8.6, 32.29], [-9.19, 8.14, 30.93], [-0.13, 8.52, 29.39], [-10.05, 3.98, 39.38], [-1.02, 4.4, 38.19], [-10.06, 3.98, 36.62], [-1.02, 4.4, 35.21], [-10.07, 3.98, 33.76], [-1.03, 4.37, 32.28], [-10.09, 3.97, 30.86], [-1.06, 4.3, 29.22], [-8.33, 1.47, 39.38], [-10.48, 1.88, 38.19], [-8.34, 1.47, 36.62], [-10.48, 1.88, 35.21], [-8.33, 1.46, 33.76], [-10.5, 1.88, 32.3], [-8.35, 1.51, 30.96], [-10.41, 1.89, 29.35]], "relaxed_positions_A": [[-4.5, 0.59, 6.7], [-0.77, 9.71, 6.85], [-3.48, 6.35, 8.49], [-10.82, 2.21, 8.36], [-2.74, 10.7, 8.18], [-10.79, 8.13, 8.33], [-4.05, 9.56, 9.77], [-1.28, 6.88, 9.5], [-1.57, 1.4, 9.51], [-4.2, 4.14, 9.52], [-0.06, 0.07, 10.96], [-2.71, 8.11, 11.06], [-0.05, 5.44, 10.92], [-2.82, 2.78, 10.95], [-1.4, 4.09, 12.3], [-4.12, 1.36, 12.37], [-4.26, 6.81, 12.37], [-1.4, 9.54, 12.44], [-2.8, 5.45, 13.76], [0.0, 2.73, 13.76], [-2.8, 10.9, 13.76], [0.0, 8.18, 13.76], [-4.19, 9.54, 15.09], [-1.33, 6.81, 15.16], [-1.47, 1.36, 15.16], [-4.19, 4.09, 15.23], [0.0, 10.9, 16.56], [-2.8, 8.18, 16.56], [0.0, 5.45, 16.56], [-2.8, 2.73, 16.56], [-1.4, 4.09, 17.89], [-4.12, 1.36, 17.96], [-4.26, 6.81, 17.96], [-1.4, 9.54, 18.03], [-2.8, 5.45, 19.36], [0.0, 2.73, 19.36], [-2.8, 10.9, 19.36], [0.0, 8.18, 19.36], [-4.19, 9.54, 20.68], [-1.33, 6.81, 20.75], [-1.47, 1.36, 20.75], [-4.19, 4.09, 20.82], [0.0, 10.9, 22.15], [-2.8, 8.18, 22.15], [0.0, 5.45, 22.15], [-2.8, 2.73, 22.15], [-1.32, 4.05, 23.49], [-4.12, 1.33, 23.52], [-4.32, 6.91, 23.51], [-1.45, 9.6, 23.57], [-2.64, 5.68, 24.7], [-0.05, 2.6, 25.14], [-2.84, 10.91, 24.97], [-0.06, 8.19, 24.82], [-4.2, 9.6, 26.33], [-1.46, 7.09, 26.29], [-1.66, 1.14, 26.68], [-3.87, 4.08, 25.9], [-4.08, 0.74, 28.02], [-2.18, 8.99, 27.86], [-5.36, 5.35, 27.13], [-2.55, 3.21, 27.68], [-10.87, 3.32, 27.45], [-4.62, 7.26, 28.31], [-10.1, 0.59, 6.7], [-6.36, 9.71, 6.85], [-9.07, 6.35, 8.49], [-5.23, 2.21, 8.36], [-8.33, 10.7, 8.18], [-5.19, 8.13, 8.33], [-9.64, 9.56, 9.77], [-6.87, 6.88, 9.5], [-7.16, 1.4, 9.51], [-9.79, 4.14, 9.52], [-5.65, 0.07, 10.96], [-8.3, 8.11, 11.06], [-5.64, 5.44, 10.92], [-8.41, 2.78, 10.95], [-6.99, 4.09, 12.3], [-9.72, 1.36, 12.37], [-9.86, 6.81, 12.37], [-6.99, 9.54, 12.44], [-8.39, 5.45, 13.76], [-5.59, 2.73, 13.76], [-8.39, 10.9, 13.76], [-5.59, 8.18, 13.76], [-9.79, 9.54, 15.09], [-6.92, 6.81, 15.16], [-7.06, 1.36, 15.16], [-9.79, 4.09, 15.23], [-5.59, 10.9, 16.56], [-8.39, 8.18, 16.56], [-5.59, 5.45, 16.56], [-8.39, 2.73, 16.56], [-6.99, 4.09, 17.89], [-9.72, 1.36, 17.96], [-9.86, 6.81, 17.96], [-6.99, 9.54, 18.03], [-8.39, 5.45, 19.36], [-5.59, 2.73, 19.36], [-8.39, 10.9, 19.36], [-5.59, 8.18, 19.36], [-9.79, 9.54, 20.68], [-6.92, 6.81, 20.75], [-7.06, 1.36, 20.75], [-9.79, 4.09, 20.82], [-5.59, 10.9, 22.15], [-8.39, 8.18, 22.15], [-5.59, 5.45, 22.15], [-8.39, 2.73, 22.15], [-7.02, 4.1, 23.56], [-9.75, 1.38, 23.59], [-9.85, 6.76, 23.58], [-6.96, 9.51, 23.54], [-8.44, 5.45, 25.12], [-5.61, 2.62, 24.96], [-8.36, 10.82, 24.83], [-5.61, 8.24, 24.99], [-9.86, 9.54, 26.12], [-6.95, 6.96, 26.44], [-7.08, 1.11, 26.36], [-8.93, 4.66, 27.45], [-10.97, 10.75, 27.93], [-6.6, 9.99, 27.89], [-0.59, 6.34, 28.31], [-8.39, 1.52, 28.32], [-5.8, 3.21, 28.32], [-9.21, 8.24, 28.23], [-7.48, 5.66, 39.4], [-9.63, 6.08, 38.2], [-7.48, 5.66, 36.63], [-9.63, 6.08, 35.23], [-7.48, 5.69, 33.79], [-9.6, 6.05, 32.3], [-7.46, 5.72, 30.84], [-9.62, 6.1, 29.28], [-6.62, 9.86, 39.4], [-8.77, 10.27, 38.2], [-6.62, 9.85, 36.63], [-8.77, 10.27, 35.23], [-6.62, 9.84, 33.76], [-8.77, 10.27, 32.3], [-6.6, 9.79, 30.79], [-8.78, 10.31, 29.41], [-4.9, 7.34, 39.4], [-7.05, 7.76, 38.2], [-4.9, 7.34, 36.63], [-7.05, 7.76, 35.23], [-4.88, 7.38, 33.79], [-7.04, 7.76, 32.27], [-4.9, 7.39, 30.97], [-6.99, 7.72, 29.05], [-5.76, 3.15, 39.4], [-7.91, 3.56, 38.2], [-5.76, 3.15, 36.63], [-7.91, 3.56, 35.23], [-5.77, 3.13, 33.79], [-7.95, 3.63, 32.35], [-5.84, 3.17, 31.05], [-7.92, 3.61, 29.4], [-4.04, 0.63, 39.4], [-6.19, 1.05, 38.2], [-4.04, 0.63, 36.63], [-6.19, 1.05, 35.23], [-4.04, 0.61, 33.78], [-6.19, 1.02, 32.31], [-4.0, 0.58, 30.88], [-6.27, 1.09, 29.44], [-2.32, 9.02, 39.4], [-4.47, 9.43, 38.2], [-2.32, 9.02, 36.63], [-4.47, 9.43, 35.23], [-2.32, 9.02, 33.76], [-4.47, 9.45, 32.28], [-2.33, 9.08, 30.81], [-4.45, 9.44, 29.25], [-0.6, 6.5, 39.4], [-2.75, 6.92, 38.2], [-0.6, 6.5, 36.63], [-2.75, 6.92, 35.23], [-0.59, 6.49, 33.77], [-2.73, 6.93, 32.3], [-0.52, 6.43, 30.96], [-2.61, 6.88, 29.46], [-3.18, 4.82, 39.4], [-5.33, 5.24, 38.2], [-3.18, 4.82, 36.63], [-5.33, 5.24, 35.23], [-3.15, 4.84, 33.77], [-5.33, 5.27, 32.38], [-3.17, 4.81, 30.88], [-5.33, 5.27, 29.51], [-1.46, 2.31, 39.4], [-3.61, 2.72, 38.2], [-1.46, 2.31, 36.63], [-3.61, 2.73, 35.23], [-1.44, 2.3, 33.78], [-3.59, 2.72, 32.36], [-1.45, 2.25, 30.85], [-3.77, 2.71, 29.55], [-10.92, 10.69, 39.4], [-1.89, 0.21, 38.2], [-10.92, 10.69, 36.63], [-1.89, 0.21, 35.23], [-10.92, 10.69, 33.76], [-1.89, 0.22, 32.31], [-10.98, 10.72, 30.84], [-1.89, 0.24, 29.28], [-9.2, 8.18, 39.4], [-0.17, 8.59, 38.2], [-9.2, 8.18, 36.63], [-0.17, 8.6, 35.23], [-9.2, 8.18, 33.77], [-0.17, 8.6, 32.3], [-9.17, 8.15, 30.95], [-0.13, 8.51, 29.39], [-10.06, 3.98, 39.4], [-1.03, 4.4, 38.2], [-10.06, 3.98, 36.63], [-1.03, 4.4, 35.23], [-10.1, 3.98, 33.79], [-1.03, 4.37, 32.29], [-10.1, 3.97, 30.85], [-1.07, 4.28, 29.24], [-8.34, 1.47, 39.4], [-10.49, 1.89, 38.2], [-8.34, 1.47, 36.63], [-10.49, 1.89, 35.23], [-8.34, 1.47, 33.78], [-10.5, 1.89, 32.31], [-8.35, 1.54, 30.98], [-10.41, 1.89, 29.36]], "largest_force_eV_per_A": 0.034}, "notes_on_the_results": {"known_limit": "Against measurements of liquid metals on crystals with a gap, this method's works of separation did worse than predicting no change. They are those of ideal, clean faces, and can be many times the measured ones, above all on diamond, SiC and nitrides. Our DFT code often warns that a k-mesh, which is shifted off Γ, lacks the crystal's symmetry. For 107 bulk crystals with that warning, the HSE06 gaps were within 0.1 eV of VASP's. Its effect on the slabs is untested. ", "warnings": ["ZnSiAs₂'s bare levels, and so the dipole, are those of its partly filled plane, and may be far from a real surface's. So may the line-up, where the crystals hardly bond.", "The joined cell has rearranged, moving an atom of Zn in ZnSiAs₂ by 2.5 Å, and another search could end elsewhere.", "The crystals have begun to react or mix, and the values include that. These atoms have lost at least half of their shortest bonds to their own crystal, and are bonded to the other: 3 As of ZnSiAs₂ (from Si to Ru), 2 Si of ZnSiAs₂ (from As to Ru) and 1 As of ZnSiAs₂ (from Zn to Ru)."]}, "run_times": ["structure search with the learned potential PET-MAD and D3 (232 atoms): 627 s on 16 vCPUs (AMD EPYC).", "r²SCAN+rVV10 potentials and edges of a bulk crystal in our DFT code (8 atoms): 8 s on 16 vCPUs (AMD EPYC).", "HSE06 band edges of a bulk crystal in our DFT code (8 atoms): 18 s on 16 vCPUs (Intel Xeon).", "r²SCAN+rVV10 relaxation of a slab in our DFT code, 3 runs (104 to 232 atoms): 193 to 1,042 s each on 16 vCPUs (AMD EPYC).", "r²SCAN+rVV10 single point of a slab in our DFT code (232 atoms): 719 s on 60 vCPUs (Intel Xeon).", "r²SCAN+rVV10 single point of a slab in our DFT code, 2 runs (104 to 128 atoms): 113 to 241 s each on 16 vCPUs (AMD EPYC)."]}